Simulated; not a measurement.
{"formula": "Ta7Nb3", "space_group": "P2_1/m", "property": "Bader charges", "method": {"name": "r²SCAN, with Bader's analysis of the density", "program": "our DFT code", "known_error": "In our tests on over 100 crystals, our DFT code's and VASP's mean charges of an element differed by 0.01 e in the median, and by about 0.3 e at most, in perchlorates, where our DFT code's match a calculation with all the electrons."}, "notes": ["Sites are numbered by element in the order of the structure's list, and are given only where an element's atoms differ by 0.05 e or more.", "A Bader charge is not an oxidation state: in a salt it's usually smaller, and in an alloy it also counts how the atoms share the space.", "Our own script averages the atoms' charges, and gives any maximum of the density on a bond between two like atoms of a non-metal or metalloid to those atoms.", "Electrons between the atoms, as in an electride, count as an atom's unless the density has a maximum there.", "The values leave out spin–orbit coupling."], "structure": {"cell": {"a": 8.103, "b": 4.67, "c": 9.911, "beta": 105.9}, "sites": [["Ta", "2e", 0.0502, 0.25, 0.4001], ["Ta", "2e", 0.1525, 0.25, 0.7011], ["Ta", "2e", 0.3507, 0.25, 0.3004], ["Ta", "2e", 0.5501, 0.25, 0.9008], ["Ta", "2e", 0.7484, 0.25, 0.4979], ["Ta", "2e", 0.8511, 0.25, 0.7972], ["Ta", "2e", 0.9485, 0.25, 0.0994], ["Nb", "2e", 0.2474, 0.25, 0.0019], ["Nb", "2e", 0.4511, 0.25, 0.6005], ["Nb", "2e", 0.6504, 0.25, 0.1999]], "relaxed_in": "r²SCAN", "starting_structure": "a guess, made by putting other elements into another crystal's structure, and relaxing or resizing it with learned potentials"}, "values": {"mean_charges_e": {"Ta": -0.05, "Nb": 0.11}, "charges_of_unlike_sites_e": {"Ta1": 0.0, "Ta2": -0.05, "Ta3": -0.07, "Ta4": -0.08, "Ta5": -0.05, "Ta6": -0.05, "Ta7": -0.04, "Nb1": 0.14, "Nb2": 0.12, "Nb3": 0.08}, "mean_basin_volumes_Å3": {"Ta": 18.4, "Nb": 17.1}}, "ground_state": {"method": "r²SCAN", "program": "our DFT code", "energy_above_hull_meV_per_atom": 9, "magnetic_order": "none"}, "run_times": {"this_property": ["Our DFT code, r²SCAN single point with Bader charges (20 atoms, 240 k-points): 32 s on 16 vCPUs (AMD EPYC)."]}}